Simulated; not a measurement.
{"formula": "FrSeO2F", "space_group": "P2_1/m", "property": "effective masses", "method": {"name": "r²SCAN without spin–orbit coupling or phonons, as the bare bands' conductivity masses, averaged over each edge's carriers at 300 K", "program": "The DFT code and BoltzTraP2 26.3.1"}, "notes": ["A carrier's mass is the harmonic mean over directions.", "The distance to the next band is the least at one k-point, among the states within 0.1 eV of the edge.", "Spin–orbit coupling on its heavy atoms can change the masses markedly.", "Values are capped at 50 mₑ. A heavier mass is only rough, and the interpolation's noise can make it far too light.", "Coordinates of k are in the reciprocal axes of the conventional cell.", "The remaining notes are on the crystal's structure and ground state.", "Nearly all the compounds of Fr from which the hull is built are copies of like elements' compounds, so a missing competing phase is likelier than usual.", "The gap in r²SCAN is typically 20 to 30% too narrow, by our tests."], "caution": "Some of these results are doubtful; see the notes after them.", "structure": {"cell": {"a": 4.92, "b": 6.609, "c": 7.757, "beta": 106.43}, "sites": [["Fr", "2e", 0.1678, 0.25, 0.319], ["Se", "2e", 0.4265, 0.25, 0.8581], ["O", "4f", 0.3507, 0.0496, 0.7285], ["F", "2e", 0.822, 0.25, 0.8951]], "relaxed_in": "r²SCAN", "starting_structure": "a guess, made by putting other elements into another crystal's structure, with its cell estimated from like compounds, by learned potentials and a fit to DFT's volumes"}, "values": {"electron_mass_mₑ": 1.6, "electron_masses_by_direction_mₑ": {"along a": 0.57, "along b": 6.0, "normal to the ab plane": "over 50"}, "electron_density_of_states_mass_mₑ": 4.3, "effective_density_of_conduction_states_at_300_K_per_cm3": 2.2e+20, "conduction_bottom_at": "zone-boundary point k = (0.5, 0, 0)", "distance_to_the_next_conduction_band_eV": 0.03, "hole_mass_mₑ": 5.3, "hole_masses_by_direction_mₑ": {"at 19° from c": 3.6, "at 19° from the normal to the bc plane": 5.8, "along b": 9.0}, "hole_density_of_states_mass_mₑ": 4.9, "effective_density_of_valence_states_at_300_K_per_cm3": 2.8e+20, "valence_top_at": "zone-boundary point k = (0.5, 0, −0.5)", "distance_to_the_next_valence_band_eV": 0.02}, "ground_state": {"method": "r²SCAN", "program": "dft", "energy_above_hull_meV_per_atom": 0, "magnetic_order": "none"}, "notes_on_the_results": {"notes": ["The conduction band comes within 0.02 eV of its bottom at the zone-boundary point k = (0.5, 0, −0.5) too.", "Electrons, whose edge lies at the zone-boundary point k = (0.5, 0, 0): 0.57 mₑ along a, 5.97 along b and 630 normal to the ab plane, with a harmonic mean of 1.56. Their band comes within 0.02 eV of that edge at the zone-boundary point k = (0.5, 0, −0.5), where the gap counts as direct. Their density-of-states mass, with all bands and valleys, is 4.27 mₑ. At the edge's own wavevector, the next band lies 0.18 eV higher. Among the states within 0.1 eV of the edge, that vertical distance falls to about 0.03 eV."], "on_the_method": {"known_error": "We have no test on bands as narrow as its holes', whose masses depend strongly on the functional, and whose real carriers often hop as small polarons, while in our tests the electrons' masses of 12 semiconductors were 8% off HSE06's."}}, "run_times": {"this_property": ["r²SCAN single point with band energies (10 atoms, 40 k-points, bands at 70 k-points): 30 s on 4 vCPUs (Intel Xeon).", "r²SCAN single point with band energies, 4 runs (10 atoms, 40 k-points): from 10 s to 24 s (both of those: bands at 320 k-points) on 16 vCPUs, summing to 71 s.", "BoltzTraP2, band interpolation and Boltzmann transport (10 atoms, 5 bands, 569 irreducible k-points): 4 s on 4 vCPUs (AMD EPYC).", "Together these used 21 vCPU-minutes."]}}